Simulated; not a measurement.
{"series": "Adsorption of the methylaluminium chlorides on Si₀.₅Ge₀.₅(100)-(2×1), with one H on each dimer atom", "what_changes": "the number of Cl", "about": "These values are gathered from the members' own records, and the series may have further members that aren't given here. A pair of members is compared in the methods that have both. The methods disagree on it if two put it in opposite orders, each by more than any stated margin, and it's otherwise too close to tell if one is within that margin. Signs are counted likewise. A percentage is null where the mean size is within the margin. Agreement between methods doesn't show that they're right.", "quantities": [{"quantity": "adsorption energy, in eV", "methods_and_checks": ["Plane-wave PAW DFT, with one adsorbate in a periodic slab's cell. A learned potential proposed the poses, r²SCAN+rVV10 relaxed the best, and the other functionals took its lowest structure, which they relaxed again on metals and left as it was elsewhere, so another form may be lower in them. Each value is for the lowest structure found in which the adsorbate stays whole, counted from the clean slab and the free adsorbate, and is negative for binding. A member that reacted in every start, or in effect in its lowest structure, is missing. Reactions weren't searched for and no barrier was calculated, so a member with no remark on a lower product may be only metastable too. Members can also differ in their cell, as each one's coverage shows, and unlike surfaces in their slab's thickness and in how fully they're ended."], "members": [{"member": "AlMe3", "note": "0.8 per nm²; Al partly bonded to the surface's H at 1.98 Å; counted from the monomer, though its vapour can be largely dimers; the search also met a lower product of a reaction, at -0.95 eV in r²SCAN+rVV10; its class is unchecked against measurements", "r²SCAN+rVV10": -0.55, "rev-vdW-DF2": -0.51, "RPBE-D3": -0.48, "HSE06-D3": -0.68, "ωB97M-V": -0.61}, {"member": "AlMe2Cl", "note": "0.8 per nm²; Al partly bonded to the surface's H at 1.90 Å; counted from the monomer, though its vapour can be largely dimers; its class is unchecked against measurements", "r²SCAN+rVV10": -0.65, "rev-vdW-DF2": -0.6, "RPBE-D3": -0.57, "HSE06-D3": -0.79, "ωB97M-V": -0.7}, {"member": "AlMeCl2", "note": "0.8 per nm²; Al partly bonded to the surface's H at 1.83 Å; counted from the monomer, though its vapour can be largely dimers; its class is unchecked against measurements", "r²SCAN+rVV10": -0.75, "rev-vdW-DF2": -0.69, "RPBE-D3": -0.66, "HSE06-D3": -0.91, "ωB97M-V": -0.8}, {"member": "AlCl3", "note": "0.8 per nm²; Al bonded to the surface's H at 1.80 Å; counted from the monomer, though its vapour can be largely dimers; its class is unchecked against measurements", "r²SCAN+rVV10": -0.82, "rev-vdW-DF2": -0.77, "RPBE-D3": -0.78, "HSE06-D3": -0.99, "ωB97M-V": -0.85}], "agreement": {"margin": 0.05, "all methods": {"on_each_member's_sign": {"agree": 4, "disagree": 0}, "on_each_pair's_order": {"agree": 5, "disagree": 0, "too_close_to_tell": 1}}, "rev-vdW-DF2 against r²SCAN+rVV10": {"on_each_member's_sign": {"agree": 4, "disagree": 0}, "on_each_pair's_order": {"agree": 6, "disagree": 0}, "mean_difference": 0.05, "mean_absolute_difference_as_percent_of_the_mean_size": 7.2, "mean_absolute_difference_in_changes_between_members_as_percent_of_their_mean_size": 6.6}, "RPBE-D3 against r²SCAN+rVV10": {"on_each_member's_sign": {"agree": 4, "disagree": 0}, "on_each_pair's_order": {"agree": 6, "disagree": 0}, "mean_difference": 0.07, "mean_absolute_difference_as_percent_of_the_mean_size": 10.1, "mean_absolute_difference_in_changes_between_members_as_percent_of_their_mean_size": 17.6}, "HSE06-D3 against r²SCAN+rVV10": {"on_each_member's_sign": {"agree": 4, "disagree": 0}, "on_each_pair's_order": {"agree": 6, "disagree": 0}, "mean_difference": -0.15, "mean_absolute_difference_as_percent_of_the_mean_size": 21.7, "mean_absolute_difference_in_changes_between_members_as_percent_of_their_mean_size": 15.4}, "ωB97M-V against r²SCAN+rVV10": {"on_each_member's_sign": {"agree": 4, "disagree": 0}, "on_each_pair's_order": {"agree": 5, "disagree": 0, "too_close_to_tell": 1}, "mean_difference": -0.0475, "mean_absolute_difference_as_percent_of_the_mean_size": 6.9, "mean_absolute_difference_in_changes_between_members_as_percent_of_their_mean_size": 9.9}}}]}